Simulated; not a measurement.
{"formula": "Eu3Pd2P4", "space_group": "C2/m", "property": "orbital make-up of the electronic states", "method": {"name": "r²SCAN, with Löwdin's projections of the states", "program": "our DFT code", "known_error": "In our tests on 61 crystals, our DFT code and VASP agreed within 0.05 eV on a centre and 1 point on a share nine times in ten, but another choice of orbitals often changes a share by 10 to 60% of itself, and typically moves a centre by 0.1 eV, or by 0.3 for an early metal's d and 0.7 for a metal's p."}, "notes": ["Our DFT code projects the states on free atoms' orbitals, made orthogonal by Löwdin's method, and our own script averages over energy, so counts and shares are approximate.", "A shell's centre is the mean energy of the middle 80% of its filled states, over all its element's atoms, and its marks are the means around their 10% and 90% points. Its count includes its share of the bonds, so a formally empty shell has one too.", "Energies are from the Fermi level, and states are counted down to −12 eV, or −17 for Eu 5d and P 3p. A shell may have gaps between its marks, so its centre is a mean and needn't be a level. Weight in a distant band can pull a mark far out, and the centre too.", "Densities of states are of both spins, and are converged to about 5%, except beside narrow peaks and in dips. Those at the Fermi level are averaged over about 0.1 eV, so beside a steep edge they take in its tail.", "The rest of the states lies in shells that aren't named, such as most elements' outer s, or in no orbital, as between the atoms. Most metals' empty p shells aren't projected on, so their neighbours' counts and shares take in part of that weight.", "The d shell of Eu is wide enough to take in part of the neighbours' states, so its weight in the filled states and at the Fermi level can be too high.", "These states are calculated without spin–orbit coupling, which would split Eu 4f.", "The remaining notes are on the crystal's structure and ground state.", "r²SCAN puts Eu's filled 4f levels too high, which narrows the gap of a compound of divalent Eu or closes it, and its volume can be 5% too small.", "r²SCAN can choose the wrong magnetic order in a metal."], "caution": "The crystal's structure or ground state is in some doubt; see the notes after the results.", "values": {"filled_shells": {"Eu 5d": {"electrons_per_atom": 1.7, "centre_eV": null, "lower_mark_eV": null, "upper_mark_eV": -0.6}, "Eu 4f": {"electrons_per_atom": 6.8, "centre_eV": -0.3, "lower_mark_eV": -0.5, "upper_mark_eV": -0.2}, "Pd 4d": {"electrons_per_atom": 9.2, "centre_eV": -3.48, "lower_mark_eV": -5.1, "upper_mark_eV": -1.7}, "P 3p": {"electrons_per_atom": 3.6, "centre_eV": -3.67, "lower_mark_eV": -6.8, "upper_mark_eV": -0.9}}, "states_at_the_fermi_level_per_eV_per_atom": 0.72, "mean_states_per_eV_per_atom_in_ranges_from_the_fermi_level": {"−1.5 to 0 eV": 1.9, "−0.3 to 0 eV": 4.15, "0 to 0.3 eV": 0.31, "0 to 1.5 eV": 0.29}, "shares_at_the_fermi_level_percent": {"Eu 4f": 71, "P 3p": 13, "Eu 5d": 8, "Pd 4d": 5, "the rest": 3}, "states_at_the_fermi_level_per_eV_per_atom_of_its_element": {"Eu 5d": 0.18, "Eu 4f": 1.55, "Pd 4d": 0.17, "P 3p": 0.2}}, "structure": {"cell": {"a": 10.836, "b": 4.217, "c": 8.075, "beta": 98.87}, "sites": [["Eu", "2a", 0, 0, 0], ["Eu", "4i", 0.3347, 0, 0.3297], ["Pd", "4i", 0.3888, 0, 0.7209], ["P", "4i", 0.0565, 0, 0.3924], ["P", "4i", 0.2782, 0, 0.9493]], "relaxed_in": "r²SCAN", "starting_structure": "a guess, made by putting other elements into another crystal's structure, and relaxing or resizing it with learned potentials"}, "ground_state": {"method": "r²SCAN", "program": "our DFT code", "energy_above_hull_meV_per_atom": 0, "magnetic_order": "ferromagnetic", "kind_of_order_is_decided_in_this_method": false}, "notes_on_the_results": {"notes": ["Part of Eu 5d lies far down, among the s bands, which pull its lower mark down to −11.0 eV, and can pull its centre too, which comes out at −3.57 eV, so neither is given as a value.", "Within 1.5 eV of the Fermi level the density of states, per eV and atom and averaged over about 0.1 eV, is highest (7.15) at −0.30 eV. It stays above half of that from −0.42 to −0.12 eV. Within 1.5 eV of the Fermi level it is lowest (0.17) at +0.35 eV.", "The remaining notes are on the crystal's structure and ground state.", "The magnetic order is undecided, since the lowest states are too close to rank with confidence."]}, "run_times": {"this_property": ["Our DFT code, r²SCAN single point with density of states (9 atoms, 405 k-points, 2,601-point k-mesh for the density of states, spin-polarised): 3.4 min on 16 vCPUs (Intel Xeon)."]}}